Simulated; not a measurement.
{"formula": "Li3CuP3", "space_group": "C2/m", "property": "orbital make-up of the electronic states", "method": {"name": "r²SCAN, with Löwdin's projections of the states", "program": "our DFT code", "known_error": "In our tests on 61 crystals, our DFT code and VASP agreed within 0.05 eV on a centre and 1 point on a share nine times in ten, but another choice of orbitals often changes a share by 10 to 60% of itself, and typically moves a centre by 0.1 eV, or by 0.3 for an early metal's d and 0.7 for a metal's p."}, "notes": ["Our DFT code projects the states on free atoms' orbitals, made orthogonal by Löwdin's method, and our own script averages over energy, so counts and shares are approximate.", "A shell's centre is the mean energy of the middle 80% of its filled states, over all its element's atoms, and its marks are the means around their 10% and 90% points. Its count includes its share of the bonds, so a formally empty shell has one too.", "Energies are from the Fermi level, and states are counted down to −12 eV, or −17 for P 3p. A shell may have gaps between its marks, so its centre is a mean and needn't be a level. Weight in a distant band can pull a mark far out, and the centre too.", "Densities of states are of both spins, and are converged to about 5%, except beside narrow peaks and in dips. Those at the Fermi level are averaged over about 0.1 eV, so beside a steep edge they take in its tail.", "The rest of the states lies in shells that aren't named, such as most elements' outer s, or in no orbital, as between the atoms. Most metals' empty p shells aren't projected on, so their neighbours' counts and shares take in part of that weight."], "structure": {"cell": {"a": 9.493, "b": 3.928, "c": 12.04, "beta": 111.51}, "sites": [["Li", "4i", 0.018, 0, 0.3693], ["Li", "4i", 0.1013, 0, 0.9166], ["Li", "4i", 0.2412, 0, 0.2256], ["Cu", "4i", 0.2557, 0, 0.5923], ["P", "4i", 0.3797, 0, 0.452], ["P", "4i", 0.3927, 0, 0.9226], ["P", "4i", 0.4644, 0, 0.769]], "relaxed_in": "r²SCAN", "starting_structure": "a guess, made by putting other elements into another crystal's structure, and relaxing or resizing it with learned potentials"}, "values": {"filled_shells": {"Cu 3d": {"electrons_per_atom": 9.7, "centre_eV": -3.58, "lower_mark_eV": -4.9, "upper_mark_eV": -2.1}, "P 3p": {"electrons_per_atom": 4.1, "centre_eV": -3.84, "lower_mark_eV": -7.6, "upper_mark_eV": -1.0}}, "states_at_the_fermi_level_per_eV_per_atom": 0.18, "mean_states_per_eV_per_atom_in_ranges_from_the_fermi_level": {"−1.5 to 0 eV": 0.26, "−0.3 to 0 eV": 0.2, "0 to 0.3 eV": 0.16, "0 to 1.5 eV": 0.12}, "shares_at_the_fermi_level_percent": {"P 3p": 76, "Cu 3d": 11, "the rest": 12}, "states_at_the_fermi_level_per_eV_per_atom_of_its_element": {"Cu 3d": 0.14, "P 3p": 0.32}}, "ground_state": {"method": "r²SCAN", "program": "our DFT code", "energy_above_hull_meV_per_atom": 10, "magnetic_order": "none"}, "notes_on_the_results": {"notes": ["Within 1.5 eV of the Fermi level the density of states, per eV and atom and averaged over about 0.1 eV, is highest (0.33) at the lower end of that range. Within 1.5 eV of the Fermi level it is lowest (0.046) at +1.10 eV."]}, "run_times": {"this_property": ["Our DFT code, r²SCAN single point with density of states (14 atoms, 10×10×10 k-mesh, 18×18×18 k-mesh for the density of states): 1.7 min on 16 vCPUs (Intel Xeon)."]}}